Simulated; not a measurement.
{"material": "amorphous Mg₅₃Si₄₇ oxide", "family": "silicate, aluminate and oxynitride glasses", "design": {"Al": 0, "Mg": 53, "Sr": 0, "La": 0, "Y": 0, "Sc": 0, "Ta": 0, "Ti": 0, "nitrogen": 0}, "nominal_atomic_percent": {"Mg": 21.46, "Si": 19.03, "O": 59.51}, "method": "One small cell of this glass, which a learned potential quenched from the melt. r²SCAN in the DFT code relaxed the atoms without spin, in a cell whose volume the potential had set, and HSE06 was run on the result. A gap lies between a cell's highest filled and lowest empty levels at Γ, so tail and defect states count. The formation energy is from the elements' crystals and O₂ and N₂ molecules, with no correction. The quench is many orders of magnitude faster than any real melt's, and the glass has no hydrogen or pores, so a deposited film may be denser or lighter. This composition may crystallise or unmix when it is really melted.", "check_against_measurements": "None of these values has been checked against measurements.", "atoms_in_the_cell": {"Mg": 17, "O": 47, "Si": 15}, "shows_crystalline_order": false, "formation_energy_ev_per_atom": -2.931, "r2scan_gap_ev": 4.613, "hse06_gap_ev": 5.731, "relaxation": {"converged": true, "steps": 4, "energy_change_ev": -0.071, "largest_force_left_ev_per_angstrom": 0.05}, "structure_from_the_learned_potential": {"cubic_cell_side_angstrom": 9.973, "positions_angstrom": {"Mg": [[7.156, 9.88, 4.645], [4.832, 0.489, 3.057], [4.31, 3.859, 3.963], [6.032, 0.911, 8.805], [9.345, 7.72, 2.979], [0.401, 0.854, 2.074], [7.963, 2.64, 9.939], [5.907, 4.798, 8.656], [0.662, 1.487, 8.666], [6.446, 7.77, 7.616], [1.426, 2.099, 4.56], [7.489, 4.894, 2.716], [1.641, 6.111, 4.436], [3.655, 2.537, 8.93], [1.545, 8.927, 7.347], [3.761, 6.052, 6.456], [8.362, 3.079, 6.127]], "O": [[0.237, 4.889, 7.919], [7.21, 0.987, 0.492], [4.13, 5.755, 8.39], [5.311, 0.615, 5.027], [3.001, 9.424, 1.598], [5.859, 3.255, 9.894], [2.469, 7.6, 5.81], [4.951, 7.871, 6.306], [6.86, 6.374, 9.138], [1.963, 2.933, 8.052], [2.18, 4.956, 6.104], [1.406, 7.656, 3.02], [4.791, 1.877, 7.404], [5.08, 5.13, 5.326], [6.579, 9.706, 2.753], [2.772, 4.915, 3.159], [9.35, 6.904, 9.545], [1.043, 4.597, 1.165], [3.746, 8.808, 3.903], [0.375, 3.053, 5.969], [8.164, 1.18, 5.678], [7.357, 6.507, 6.088], [1.564, 0.303, 3.562], [9.638, 6.187, 4.526], [8.49, 3.809, 1.44], [5.595, 4.685, 2.236], [3.909, 8.25, 9.348], [2.984, 6.283, 0.812], [9.951, 0.097, 7.388], [8.095, 6.557, 1.838], [1.921, 9.952, 9.133], [3.192, 0.018, 6.303], [4.309, 0.868, 9.814], [9.701, 7.317, 6.962], [9.049, 9.473, 1.956], [0.467, 2.66, 2.951], [6.875, 4.18, 7.087], [1.766, 7.03, 8.52], [4.835, 2.32, 2.507], [0.162, 2.109, 0.497], [3.37, 2.393, 5.081], [7.509, 4.261, 4.601], [8.481, 8.429, 4.755], [7.182, 9.616, 7.63], [3.515, 3.744, 0.789], [7.217, 8.477, 0.383], [8.407, 2.002, 8.108]], "Si": [[7.862, 6.988, 0.29], [3.26, 9.649, 9.953], [2.583, 4.902, 1.562], [2.323, 8.956, 3.033], [8.828, 7.094, 5.563], [6.637, 5.022, 5.729], [5.083, 3.435, 1.379], [4.227, 1.347, 5.994], [1.274, 3.955, 6.976], [3.236, 6.767, 9.283], [0.06, 3.375, 1.574], [3.741, 8.601, 5.559], [7.512, 9.699, 1.426], [0.227, 6.455, 8.27], [8.437, 0.614, 7.181]]}}, "structure_relaxed_by_dft": {"cubic_cell_side_angstrom": 9.973, "positions_angstrom": {"Mg": [[7.16, 9.883, 4.63], [4.842, 0.473, 3.069], [4.339, 3.872, 3.951], [6.044, 0.945, 8.815], [9.356, 7.728, 2.989], [0.376, 0.871, 2.092], [8.014, 2.614, 9.945], [5.921, 4.786, 8.668], [0.648, 1.478, 8.654], [6.469, 7.788, 7.608], [1.453, 2.12, 4.55], [7.486, 4.907, 2.706], [1.634, 6.113, 4.449], [3.657, 2.534, 8.924], [1.491, 8.892, 7.326], [3.758, 6.058, 6.455], [8.366, 3.086, 6.105]], "O": [[0.217, 4.868, 7.917], [7.212, 1.001, 0.524], [4.138, 5.743, 8.385], [5.337, 0.642, 5.033], [2.972, 9.416, 1.587], [5.83, 3.216, 9.874], [2.465, 7.611, 5.817], [4.938, 7.89, 6.33], [6.876, 6.365, 9.143], [1.962, 2.923, 8.053], [2.182, 4.959, 6.117], [1.413, 7.659, 3.047], [4.805, 1.905, 7.402], [5.084, 5.152, 5.327], [6.566, 9.656, 2.743], [2.781, 4.911, 3.16], [9.363, 6.889, 9.567], [1.048, 4.605, 1.159], [3.742, 8.826, 3.919], [0.38, 3.049, 5.97], [8.135, 1.196, 5.676], [7.361, 6.521, 6.102], [1.563, 0.314, 3.557], [9.638, 6.201, 4.529], [8.493, 3.827, 1.426], [5.608, 4.638, 2.232], [3.9, 8.23, 9.334], [2.992, 6.271, 0.814], [9.937, 0.101, 7.35], [8.089, 6.578, 1.845], [1.898, 9.93, 9.12], [3.195, 0.04, 6.312], [4.302, 0.832, 9.79], [9.716, 7.313, 6.976], [9.04, 9.478, 1.979], [0.457, 2.683, 2.953], [6.872, 4.185, 7.082], [1.772, 7.003, 8.506], [4.801, 2.285, 2.495], [0.148, 2.113, 0.499], [3.385, 2.41, 5.081], [7.505, 4.286, 4.595], [8.498, 8.45, 4.776], [7.177, 9.63, 7.634], [3.509, 3.727, 0.786], [7.243, 8.493, 0.347], [8.413, 1.996, 8.112]], "Si": [[7.866, 6.996, 0.296], [3.241, 9.622, 9.943], [2.589, 4.89, 1.563], [2.325, 8.96, 3.041], [8.833, 7.105, 5.575], [6.64, 5.03, 5.729], [5.075, 3.398, 1.37], [4.244, 1.367, 5.99], [1.274, 3.945, 6.978], [3.235, 6.748, 9.277], [0.062, 3.385, 1.562], [3.726, 8.622, 5.579], [7.513, 9.688, 1.429], [0.226, 6.434, 8.284], [8.422, 0.626, 7.169]]}}, "run_times": ["a learned potential's quench at 7 K/ps in LAMMPS, 4 melts to a run, 4 runs (398 to 400 atoms): 3,096 to 3,736 s each on 4 vCPUs (AMD EPYC).", "a learned potential's quench of 6 small cells in LAMMPS (79 atoms): 187 s on 4 vCPUs (AMD EPYC).", "r²SCAN relaxation, 6 runs (79 atoms): 17 to 35 s each on 16 vCPUs (Intel Xeon).", "r²SCAN single point, 6 runs (79 atoms): 7 to 10 s each on 16 vCPUs (Intel Xeon).", "HSE06 single point, 6 runs (79 atoms): 15 to 33 s each on 16 vCPUs (Intel Xeon)."]}